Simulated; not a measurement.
{"material": "Fm-3m VN(100) on Fm-3m SrSe(100)", "family": "metals on semiconductors and insulators", "design": {"substrate": "SrSe", "film": "VN", "fit": 1}, "method": "One abrupt interface between two stoichiometric slabs in vacuum, at 0 K, with the film strained to the substrate. Indices are on the axes of each space group's standard setting. Each crystal was relaxed beforehand in r²SCAN+rVV10 in VASP. The learned potential PET-MAD ranked its faces and endings, and with D3 chose the arrangement, and but for magnetic metals and some other magnets set the film's thinning and inner displacements and each slab's far face, which DFT holds as they are. r²SCAN+rVV10 in our DFT code (PAW, 480 eV, dipole correction) relaxed up to 6 Å on each side of the interface, and the same atoms of each slab alone, for up to three pairs of endings. The values are those of the pair with the highest work of separation less the cost of its two cuts, which is the potential's less what the bare slabs gain in DFT. Band edges are those of the unstrained bulk crystals in HSE06, plus any spin–orbit shift from r²SCAN in VASP, lined up by the atoms' potentials in each slab's middle, and followed to the interface along any field there.", "check_against_measurements": {"summary": "The barriers were compared with published measurements on 249 pairs, whatever face was measured and with a pair's two barriers related by its measured gap, and were 0.45 eV off for electrons and 0.53 for holes (root mean square), with the largest misses on wide gaps. Their differences between two substrates under one metal beat predicting none, though for electrons only narrowly without the gaps of over 5 eV, but those between two metals on one substrate didn't: they were 0.44 eV off against 0.38, though 70% of those measured at 0.2 eV or more had the right sign. The works were compared with those of 62 pairs, mostly from liquid drops on ceramics or glass and then raised by 28% (the median by which the solid metals' calculated surface energies exceed their liquids' measured surface tensions), and were 0.76 J/m² too high on average, most of all on nitrides, SiC and diamond, and their differences were worse than predicting none (1.04 against 0.54 J/m²). The dipole is unchecked. Where two metals' barriers were calculated to differ by 0.65 eV or more, the measured difference was typically a third of that, so a ranking of metals is the calculation's, and may not hold in real contacts. The 25 electron barriers that were calculated at 0.6 eV or less, with 1.5 eV or more for holes, were 0.5 eV too low on average. About a fifth of the library was added after this comparison: most of its magnets, ordered alloys and semimetals, every crystal of over 24 atoms, and those with Pr, Nd or a noble gas. Eleven electron barriers with those metals, seven of them Cr's, were then 0.77 eV off, or 0.43 without Cr on BN, which was 2.2 eV too low. Three more were stopped unfinished.", "properties": {"electron barrier": {"bar": "missed, with an error in a change of substrate of 0.63 eV, against a bar of 0.40 and 1.31 for predicting no change", "least_change_taken_as_resolved": "0.65 eV"}, "hole barrier": {"bar": "missed, with an error in a change of substrate of 0.80 eV, against a bar of 0.40 and 1.71 for predicting no change", "least_change_taken_as_resolved": "0.8 eV"}}, "failed": {"a barrier's change between two metals on one substrate": "an error of 0.44 eV, against a bar of 0.40 and 0.38 for predicting no change", "work of separation": "an error in a change of 1.04 J/m², against a bar of 0.45 and 0.54 for predicting no change"}}, "known_limit": "Against measurements of liquid metals on crystals with a gap, this method's works of separation did worse than predicting no change. They are those of ideal, clean faces, and can be many times the measured ones, above all on diamond, SiC and nitrides. Our DFT code often warns that a k-mesh, which is shifted off Γ, lacks the crystal's symmetry. For 107 bulk crystals with that warning, the HSE06 gaps were within 0.1 eV of VASP's. Its effect on the slabs is untested.", "warnings": ["VN is taken to have no magnetic order, and so has no spin here, whether or not r²SCAN would give it a moment.", "Nothing tests how far the two crystals would react in time, or whether this interface could be grown. Other faces, endings or oxygen contents can give very different values."], "substrate": {"formula": "SrSe", "space_group": "Fm-3m", "lattice_lengths_A": [6.251, 6.251, 6.251], "face": "(100)", "cells_in_the_ending": 1, "outer_planes_before_relaxing": "SrSe, SrSe at 3.1 Å", "on_the_relaxed_bare_face": "each element's outermost atom lies at a depth of 0.0 Å for Se and 0.1 Å for Sr", "hse06_gap_eV": 2.94, "r2scan_rvv10_gap_without_spin_orbit_coupling_eV": 2.6, "spin_orbit_coupling_included": true, "bare_ionisation_energy_eV": 4.91, "bare_electron_affinity_eV": 1.97}, "film": {"formula": "VN", "space_group": "Fm-3m", "lattice_lengths_A": [4.099, 4.099, 4.099], "face": "(100)", "cells_in_the_ending": 1, "outer_planes_before_relaxing": "VN, VN at 2.0 Å", "on_the_relaxed_bare_face": "each element's outermost atom lies at a depth of 0.0 Å for N and 0.3 Å for V", "note": "The lattice lengths are the unstrained crystal's, and the bare levels the strained film's.", "bare_work_function_eV": 3.8}, "fit": "5 cells of VN(100) on 2 of SrSe(100), with [031] along [001], in 39.1 Å² and 84 atoms; the film is strained by −3.6% and −3.6% in the plane and +2.3% along its normal", "values": {"electron_barrier_eV": 1.3, "hole_barrier_eV": 1.64, "work_of_separation_J_per_m2": 0.57, "shortest_distance_across_A": 2.88, "interface_dipole_eV": 0.53}, "standard_errors": {}, "definitions": {"electron_barrier_eV": "The substrate's conduction edge less the Fermi level.", "hole_barrier_eV": "The Fermi level less the substrate's valence edge.", "work_of_separation_J_per_m2": "The energy to part the interface into two relaxed slabs, with the film still strained.", "shortest_distance_across_A": "The shortest distance between an atom of the substrate and one of the film.", "interface_dipole_eV": "How far joining raises the film's levels against the substrate's, from where a common vacuum level puts them."}, "search": ["the learned potential PET-MAD, with D3's dispersion, relaxed 32 placings, and has a work of separation of 0.82 J/m² for this one", "SrSe ends, before relaxing and in one cell of its face, in SrSe, SrSe at 3.1 Å", "VN ends, before relaxing and in one cell of its face, in VN, VN at 2.0 Å"], "other_endings": [], "bonding": "shortest distance across 2.88 Å (N–Sr, the film's atom first); contacts within 1.17 times their covalent radii and 0.7 Å of both atoms' shortest: N–Sr 2.6 per nm² at 2.88 Å, V–Se 2.6 per nm² at 3.12 Å, V–Sr 5.1 per nm² at 3.33–3.86 Å", "structure": {"cell_A": [[4.42, 4.42, 0.0], [-4.42, 4.42, 0.0], [0.0, 0.0, 43.2]], "symbols": "Sr Se Sr Se Sr Se Sr Se Sr Se Sr Se Sr Se Sr Se Sr Se Sr Se Sr Se Sr Se V N V N V N V N V N V N V N V N V N V N V N V N V N V N V N V N V N V N V N V N V N V N V N V N V N V N V N V N V N V N", "substrate_atoms": 24, "positions_from_the_learned_potential_A": [[2.21, 2.21, 7.04], [0.0, 0.0, 6.96], [-4.42, 4.43, 10.08], [2.21, 2.21, 10.11], [2.21, 2.21, 13.22], [0.0, 0.0, 13.22], [0.0, 0.0, 16.34], [2.21, 2.21, 16.34], [-2.21, 6.62, 19.46], [4.41, 4.42, 19.47], [0.0, 0.03, 22.56], [-2.2, 6.59, 22.51], [-2.21, 2.21, 7.04], [0.0, 4.42, 6.96], [0.0, 4.43, 10.08], [-2.21, 2.21, 10.11], [2.21, 6.63, 13.22], [-0.0, 4.42, 13.22], [-0.0, 4.42, 16.34], [2.21, 6.63, 16.34], [-2.21, 2.22, 19.47], [0.01, 4.42, 19.47], [-0.0, 4.37, 22.58], [-2.22, 2.24, 22.57], [0.86, 6.46, 35.95], [-1.79, 2.92, 36.24], [-0.03, 8.22, 34.15], [0.86, 6.45, 33.96], [0.86, 6.46, 31.9], [-0.03, 8.23, 31.9], [-0.2, 8.32, 29.95], [0.7, 6.52, 29.78], [0.75, 6.48, 27.6], [-0.17, 8.28, 27.79], [-0.18, 8.25, 25.86], [0.69, 6.51, 25.55], [-0.91, 1.15, 35.95], [0.86, 2.04, 36.24], [-1.8, 2.92, 34.15], [-0.91, 1.15, 33.96], [-0.91, 1.15, 31.9], [-1.8, 2.92, 31.9], [-1.97, 3.01, 29.96], [-1.1, 1.21, 29.76], [-1.08, 1.25, 27.57], [-1.95, 2.99, 27.75], [-1.92, 2.93, 25.67], [-1.03, 1.17, 25.5], [-0.03, 3.8, 35.95], [1.74, 4.69, 36.24], [-0.91, 5.57, 34.15], [-0.03, 3.8, 33.96], [-0.03, 3.81, 31.9], [-0.91, 5.57, 31.9], [-1.06, 5.59, 29.96], [-0.18, 3.84, 29.75], [-0.2, 3.83, 27.5], [-1.02, 5.62, 27.78], [-1.11, 5.63, 25.77], [-0.16, 3.87, 25.4], [2.62, 2.92, 35.95], [-0.03, 8.22, 36.24], [1.74, 4.69, 34.15], [2.63, 2.92, 33.96], [2.62, 2.92, 31.9], [1.74, 4.69, 31.9], [1.53, 4.74, 29.96], [2.47, 2.96, 29.8], [2.47, 2.92, 27.63], [1.6, 4.7, 27.77], [1.6, 4.77, 25.8], [2.49, 2.99, 25.6], [-2.68, 4.69, 35.95], [-0.91, 5.57, 36.24], [0.86, 2.03, 34.15], [-2.68, 4.69, 33.96], [-2.68, 4.69, 31.9], [0.86, 2.04, 31.9], [0.65, 2.08, 29.96], [-2.83, 4.76, 29.76], [-2.79, 4.76, 27.56], [0.7, 2.07, 27.77], [0.74, 2.11, 25.76], [-2.84, 4.72, 25.49]], "relaxed_positions_A": [[2.21, 2.21, 7.04], [0.0, 0.0, 6.96], [-4.42, 4.43, 10.08], [2.21, 2.21, 10.11], [2.21, 2.21, 13.22], [0.0, 0.0, 13.22], [0.0, 0.0, 16.34], [2.21, 2.21, 16.34], [-2.21, 6.63, 19.45], [4.41, 4.43, 19.46], [-0.01, 0.03, 22.56], [-2.21, 6.59, 22.54], [-2.21, 2.21, 7.04], [0.0, 4.42, 6.96], [0.0, 4.43, 10.08], [-2.21, 2.21, 10.11], [2.21, 6.63, 13.22], [0.0, 4.42, 13.22], [0.0, 4.42, 16.34], [2.21, 6.63, 16.34], [-2.21, 2.23, 19.47], [0.01, 4.42, 19.47], [0.0, 4.4, 22.59], [-2.21, 2.27, 22.61], [0.69, 6.48, 36.03], [-1.96, 2.94, 36.32], [-0.19, 8.24, 34.23], [0.69, 6.48, 34.04], [0.69, 6.48, 31.98], [-0.19, 8.25, 31.98], [-0.2, 8.26, 30.04], [0.69, 6.49, 29.79], [0.72, 6.48, 27.59], [-0.2, 8.27, 27.73], [-0.23, 8.22, 25.81], [0.66, 6.47, 25.52], [-1.08, 1.17, 36.03], [0.69, 2.06, 36.32], [-1.96, 2.94, 34.23], [-1.08, 1.17, 34.04], [-1.08, 1.17, 31.98], [-1.96, 2.94, 31.98], [-1.96, 2.95, 30.05], [-1.09, 1.18, 29.77], [-1.13, 1.22, 27.56], [-1.99, 2.96, 27.73], [-1.94, 2.85, 25.66], [-1.02, 1.14, 25.43], [-0.19, 3.83, 36.03], [1.58, 4.71, 36.32], [-1.08, 5.59, 34.23], [-0.19, 3.82, 34.04], [-0.19, 3.83, 31.98], [-1.08, 5.59, 31.98], [-1.06, 5.58, 30.05], [-0.2, 3.82, 29.77], [-0.24, 3.8, 27.52], [-1.04, 5.59, 27.76], [-1.17, 5.64, 25.76], [-0.19, 3.87, 25.41], [2.46, 2.94, 36.03], [-0.19, 8.25, 36.32], [1.58, 4.71, 34.23], [2.46, 2.94, 34.04], [2.46, 2.94, 31.98], [1.57, 4.71, 31.98], [1.56, 4.7, 30.04], [2.46, 2.94, 29.79], [2.46, 2.89, 27.6], [1.56, 4.68, 27.74], [1.62, 4.75, 25.78], [2.45, 2.98, 25.52], [-2.85, 4.71, 36.03], [-1.08, 5.59, 36.32], [0.69, 2.06, 34.23], [-2.84, 4.71, 34.04], [-2.85, 4.71, 31.98], [0.69, 2.06, 31.98], [0.68, 2.05, 30.04], [-2.85, 4.72, 29.78], [-2.81, 4.74, 27.56], [0.67, 2.05, 27.74], [0.74, 2.08, 25.74], [-2.87, 4.67, 25.48]], "largest_force_eV_per_A": 0.056}, "run_times": ["structure search with the learned potential PET-MAD and D3 (84 atoms): 207 s on 16 vCPUs (AMD EPYC).", "r²SCAN+rVV10 potentials and edges of a bulk crystal in our DFT code (2 atoms): 7 s on 16 vCPUs (Intel Xeon).", "HSE06 band edges of a bulk crystal in our DFT code (2 atoms): 6 s on 16 vCPUs (AMD EPYC).", "r²SCAN+rVV10 relaxation of a slab in our DFT code, 3 runs (24 to 84 atoms): 36 to 557 s each on 16 vCPUs (AMD EPYC).", "r²SCAN+rVV10 single point of a slab in our DFT code, 3 runs (24 to 84 atoms): 46 to 203 s each on 16 vCPUs (AMD EPYC)."]}